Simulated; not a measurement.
{"formula": "Fr2RbAlCl6", "space_group": "Fm-3m", "property": "effective masses", "method": {"name": "r²SCAN+rVV10 without spin–orbit coupling or phonons, as the bare bands' conductivity masses, averaged over each edge's carriers at 300 K", "program": "The DFT code and BoltzTraP2 26.3.1"}, "notes": ["The distance to the next band is the least at one k-point, among the states within 0.1 eV of the edge.", "Spin–orbit coupling on its heavy atoms can change the masses markedly.", "Spin–orbit coupling splits a degenerate valence top, and in our tests on nine cubic crystals made the holes' density-of-states mass 1.8 times lighter.", "The remaining notes are on the crystal's structure and ground state.", "Nearly all the compounds of Fr from which the hull is built are copies of like elements' compounds, so a missing competing phase is likelier than usual.", "The gap of a halide in r²SCAN+rVV10 is typically 25 to 35% too narrow, by our tests."], "caution": "Some of these results are doubtful; see the notes after them.", "structure": {"cell": {"a": 10.78}, "sites": [["Fr", "8c", 0.25, 0.25, 0.25], ["Rb", "4a", 0, 0, 0], ["Al", "4b", 0.5, 0.5, 0.5], ["Cl", "24e", 0.2839, 0, 0]], "relaxed_in": "r²SCAN+rVV10", "starting_structure": "a guess, made by putting other elements into another crystal's structure, with its cell estimated from like compounds, by learned potentials and a fit to DFT's volumes"}, "values": {"electron_mass_mₑ": 0.38, "electron_density_of_states_mass_mₑ": 0.37, "effective_density_of_conduction_states_at_300_K_per_cm3": 5.7e+18, "conduction_bottom_at": "Γ", "distance_to_the_next_conduction_band_eV": 0.91, "hole_mass_mₑ": 4.0, "hole_density_of_states_mass_mₑ": 13, "effective_density_of_valence_states_at_300_K_per_cm3": 1.1e+21, "valence_top_at": "Γ", "distance_to_the_next_valence_band_eV": 0.0}, "ground_state": {"method": "r²SCAN+rVV10", "program": "dft", "energy_above_hull_meV_per_atom": 4, "magnetic_order": "none"}, "notes_on_the_results": {"notes": ["Three bands meet at the valence top, to within 5 meV."], "on_the_method": {"known_error": "We have no test on bands as narrow as its holes', whose masses depend strongly on the functional, and whose real carriers often hop as small polarons, while in our tests the electrons' masses of 12 semiconductors were 8% off HSE06's."}}, "run_times": {"this_property": ["r²SCAN+rVV10 single point with band energies, 2 runs (10 atoms, 3×3×3 k-mesh): 17 s (bands at 13 k-points) and 27 s (bands at 16 k-points) on 4 vCPUs (Intel Xeon).", "r²SCAN+rVV10 single point with band energies, 4 runs (10 atoms, 3×3×3 k-mesh): from 18 s (bands at 84 k-points) to 51 s (bands at 320 k-points) on 16 vCPUs (Intel Xeon), summing to 2.0 min.", "BoltzTraP2, band interpolation and Boltzmann transport (10 atoms, 7 bands, 158 irreducible k-points): 10 s on 4 vCPUs (AMD EPYC).", "Together these used 35 vCPU-minutes."]}}